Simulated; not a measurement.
{"series": "Core-level shifts of the host's atoms around a guest on a site of N next to an interstitial H in wurtzite GaN", "what_changes": "the guest and the charge, and with them at times the shape or the kind of site", "about": "These values are gathered from the members' own records, and the series may have further members that aren't given here. A pair of members is compared in the methods that have both. The methods disagree on it if two put it in opposite orders, each by more than any stated margin, and it's otherwise too close to tell if one is within that margin. Signs are counted likewise. A percentage is null where the mean size is within the margin. Agreement between methods doesn't show that they're right.", "quantities": [{"quantity": "the Ga 2p shift of the defect's own Ga, or else of the one whose bonds it changes most, or if our count of bonds finds none, of the one within 5.5 Å that has the largest initial-state shift, against its own site in the perfect crystal (or, if it's on none, the mean of the sites), in eV", "methods_and_checks": ["Each is a ΔSCF shift in VASP, with a whole core hole, on r²SCAN's structure in a cell of 156 sites, and is positive for a higher binding energy. A small v is a vacancy. This method missed its lab check: r²SCAN's shifts of hosts' atoms were a mean 56% off those measured for the same bonds at surfaces, at interfaces and in films, mostly too large at charged defects and too small at neutral ones, and its shifts of guests were 89% off. That of Si–H in silicon had the wrong sign, and no metal's line was checked."], "members": [{"member": "As_N–H_i(+1)", "note": "The Ga is on or near a site of its own, 1.9 Å from the nearest part of the defect, and has 2 N at 1.85 Å, 1 H at 1.89 Å and 1 As at 2.27 Å.", "r²SCAN": 1.19, "HSE06": 1.23, "PBEsol": 1.12}, {"member": "As_N–H_i(-1)", "note": "The Ga is on or near a site of its own, 1.6 Å from the nearest part of the defect, and has 1 H at 1.61 Å, 3 N at 1.99 to 2.00 Å and 1 As at 2.30 Å.", "r²SCAN": -1.1, "HSE06": -1.12, "PBEsol": -1.06}, {"member": "F_N–H_i(+1)", "note": "The Ga is on or near a site of its own, 1.9 Å from the nearest part of the defect, and has 3 N at 1.89 to 1.91 Å and 1 F at 1.93 Å.", "r²SCAN": 1.01, "HSE06": 1.04, "PBEsol": 0.95}, {"member": "O_N–H_i(0)", "note": "The Ga is on or near a site of its own, 1.9 Å from the nearest part of the defect, and has 1 O at 1.92 Å and 3 N at 1.92 to 1.94 Å.", "r²SCAN": 0.33, "HSE06": 0.34, "PBEsol": 0.3}, {"member": "P_N–H_i(+1)", "note": "The Ga is on or near a site of its own, 1.9 Å from the nearest part of the defect, and has 2 N at 1.85 Å, 1 H at 1.90 Å and 1 P at 2.18 Å.", "r²SCAN": 1.16, "HSE06": 1.19, "PBEsol": 1.09}, {"member": "P_N–H_i(-1)", "note": "The Ga is on or near a site of its own, 1.6 Å from the nearest part of the defect, and has 1 H at 1.63 Å, 3 N at 1.99 to 2.00 Å and 1 P at 2.25 Å.", "r²SCAN": -1.07, "HSE06": -1.09, "PBEsol": -1.04}, {"member": "S_N–H_i(0)", "note": "The Ga is on or near a site of its own, 1.6 Å from the nearest part of the defect, and has 1 H at 1.61 Å, 3 N at 1.95 to 1.96 Å and 1 S at 2.35 Å. Another Ga's initial-state shift in r²SCAN is the other way, +0.51 eV against this one's -0.21.", "r²SCAN": -0.39, "HSE06": -0.39, "PBEsol": -0.38}], "agreement": {"margin": 0.1, "all methods": {"on_each_member's_sign": {"agree": 7, "disagree": 0}, "on_each_pair's_order": {"agree": 19, "disagree": 0, "too_close_to_tell": 2}}, "HSE06 against r²SCAN": {"on_each_member's_sign": {"agree": 7, "disagree": 0}, "on_each_pair's_order": {"agree": 19, "disagree": 0, "too_close_to_tell": 2}, "mean_difference": 0.01, "mean_absolute_difference_as_percent_of_the_mean_size": 2.4, "mean_absolute_difference_in_changes_between_members_as_percent_of_their_mean_size": 2.4}, "PBEsol against r²SCAN": {"on_each_member's_sign": {"agree": 7, "disagree": 0}, "on_each_pair's_order": {"agree": 19, "disagree": 0, "too_close_to_tell": 2}, "mean_difference": -0.0214, "mean_absolute_difference_as_percent_of_the_mean_size": 5.0, "mean_absolute_difference_in_changes_between_members_as_percent_of_their_mean_size": 4.7}}}, {"quantity": "the N 1s shift of any N that is bonded to H, or else of the defect's own N, or else of the one whose bonds it changes most, or if our count of bonds finds none, of the one within 5.5 Å that has the largest initial-state shift, against its own site in the perfect crystal (or, if it's on none, the mean of the sites), in eV", "methods_and_checks": ["Each is a ΔSCF shift in VASP, with a whole core hole, on r²SCAN's structure in a cell of 156 sites, and is positive for a higher binding energy. A small v is a vacancy. This method missed its lab check: r²SCAN's shifts of hosts' atoms were a mean 56% off those measured for the same bonds at surfaces, at interfaces and in films, mostly too large at charged defects and too small at neutral ones, and its shifts of guests were 89% off. That of Si–H in silicon had the wrong sign, and no metal's line was checked."], "members": [{"member": "As_N–H_i(+1)", "note": "The N is on or near a site of its own, 1.0 Å from the nearest part of the defect, and has 1 H at 1.03 Å and 3 Ga at 1.97 to 1.98 Å.", "r²SCAN": 1.12, "HSE06": 1.13, "PBEsol": 0.99}, {"member": "As_N–H_i(-1)", "note": "The N is on or near a site of its own, 2.4 Å from the nearest part of the defect, and has 4 Ga at 1.91 to 1.99 Å. It was chosen for its initial-state shift.", "r²SCAN": -0.95, "HSE06": -0.97, "PBEsol": -0.91}, {"member": "F_N–H_i(+1)", "note": "The N is on or near a site of its own, 3.3 Å from the nearest part of the defect, and has 4 Ga at 1.91 to 1.97 Å. It was chosen for its initial-state shift.", "r²SCAN": 0.65, "HSE06": 0.66, "PBEsol": 0.62}, {"member": "O_N–H_i(0)", "note": "The N is on or near a site of its own, 2.4 Å from the nearest part of the defect, and has 4 Ga at 1.92 to 1.96 Å. It was chosen for its initial-state shift. Another N's initial-state shift in r²SCAN is the other way, +0.17 eV against this one's -0.26.", "r²SCAN": -0.28, "HSE06": -0.28, "PBEsol": -0.26}, {"member": "P_N–H_i(+1)", "note": "The N is on or near a site of its own, 1.0 Å from the nearest part of the defect, and has 1 H at 1.02 Å and 3 Ga at 1.95 to 1.98 Å.", "r²SCAN": 1.16, "HSE06": 1.17, "PBEsol": 1.03}, {"member": "P_N–H_i(-1)", "note": "The N is on or near a site of its own, 2.4 Å from the nearest part of the defect, and has 4 Ga at 1.91 to 1.99 Å. It was chosen for its initial-state shift.", "r²SCAN": -0.93, "HSE06": -0.95, "PBEsol": -0.9}, {"member": "S_N–H_i(0)", "note": "The N is on or near a site of its own, 2.4 Å from the nearest part of the defect, and has 4 Ga at 1.91 to 1.97 Å. It was chosen for its initial-state shift.", "r²SCAN": -0.39, "HSE06": -0.4, "PBEsol": -0.37}], "agreement": {"margin": 0.1, "all methods": {"on_each_member's_sign": {"agree": 7, "disagree": 0}, "on_each_pair's_order": {"agree": 19, "disagree": 0, "too_close_to_tell": 2}}, "HSE06 against r²SCAN": {"on_each_member's_sign": {"agree": 7, "disagree": 0}, "on_each_pair's_order": {"agree": 19, "disagree": 0, "too_close_to_tell": 2}, "mean_difference": -0.00286, "mean_absolute_difference_as_percent_of_the_mean_size": 1.5, "mean_absolute_difference_in_changes_between_members_as_percent_of_their_mean_size": 1.5}, "PBEsol against r²SCAN": {"on_each_member's_sign": {"agree": 7, "disagree": 0}, "on_each_pair's_order": {"agree": 19, "disagree": 0, "too_close_to_tell": 2}, "mean_difference": -0.0257, "mean_absolute_difference_as_percent_of_the_mean_size": 7.3, "mean_absolute_difference_in_changes_between_members_as_percent_of_their_mean_size": 7.7}}}]}